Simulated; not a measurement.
{"formula": "Ba3Ge6O9N4", "space_group": "P3", "property": "orbital make-up of the electronic states", "method": {"name": "r²SCAN, with Löwdin's projections of the states", "program": "our DFT code", "known_error": "In our tests on 61 crystals, our DFT code and VASP agreed within 0.05 eV on a centre and 1 point on a share nine times in ten, but another choice of orbitals often changes a share by 10 to 60% of itself, and typically moves a centre by 0.1 eV, or by 0.3 for an early metal's d and 0.7 for a metal's p."}, "notes": ["Our DFT code projects the states on free atoms' orbitals, made orthogonal by Löwdin's method, and our own script averages over energy, so counts and shares are approximate.", "A shell's centre is the mean energy of the middle 80% of its filled states, over all its element's atoms, and its marks are the means around their 10% and 90% points. Its count includes its share of the bonds, so a formally empty shell has one too.", "What a shell has below the lowest energy that is counted, as in the 2s bands of N, O and F, is left out, so its count can be short.", "Energies are from the valence-band top, and states are counted down to −12 eV, or −17 for Ba 5p and Ge 4s. A shell may have gaps between its marks, so its centre is a mean and needn't be a level. Weight in a distant band can pull a mark far out, and the centre too.", "The shares of the highest filled and the lowest empty state are means over any states that are degenerate with them. Those within 0.3 eV can differ, since a flatter band nearby can outweigh that state.", "The empty d shell of Ba is projected on for the shares, and not for the counts.", "The d shell of Ba is wide enough to take in part of the neighbours' states, so its weight in the filled states can be too high.", "These states are calculated without spin–orbit coupling, which would split Ba 5p.", "The remaining notes are on the crystal's structure and ground state.", "The gap in r²SCAN is typically 20 to 30% too narrow, by our tests."], "caution": "Some of these results are doubtful; see the notes after them.", "structure": {"cell": {"a": 7.54, "c": 6.974}, "sites": [["Ba", "1a", 0, 0, 0], ["Ba", "1b", "1/3", "2/3", 0.1364], ["Ba", "1c", "2/3", "1/3", 0.1728], ["Ge", "3d", 0.037, 0.7818, 0.4745], ["Ge", "3d", 0.4456, 0.0672, 0.6996], ["O", "3d", 0.0043, 0.3745, 0.9327], ["O", "3d", 0.1165, 0.42, 0.5178], ["O", "3d", 0.2935, 0.2886, 0.2378], ["N", "1a", 0, 0, 0.5334], ["N", "3d", 0.4197, 0.2936, 0.6432]], "relaxed_in": "r²SCAN", "starting_structure": "a guess, made by putting other elements into another crystal's structure, and relaxing or resizing it with learned potentials"}, "values": {"filled_shells": {"Ba 5p": {"electrons_per_atom": 5.9, "centre_eV": -10.38, "lower_mark_eV": -10.8, "upper_mark_eV": -9.7}, "Ge 4s": {"electrons_per_atom": 0.6, "centre_eV": -7.77, "lower_mark_eV": -13.5, "upper_mark_eV": -4.6}, "Ge 4p": {"electrons_per_atom": 1.1, "centre_eV": -3.97, "lower_mark_eV": -6.8, "upper_mark_eV": -1.9}, "O 2p": {"electrons_per_atom": 5.1, "centre_eV": -2.0, "lower_mark_eV": -5.3, "upper_mark_eV": -0.6}, "N 2p": {"electrons_per_atom": 4.4, "centre_eV": -2.82, "lower_mark_eV": -7.2, "upper_mark_eV": -0.2}}, "shares_within_0.3_eV_of_the_valence_band_top_percent": {"N 2p": 61, "O 2p": 35, "Ba 5d": 1, "Ge 4p": 1, "the rest": 2}, "shares_within_0.3_eV_of_the_conduction_band_bottom_percent": {"Ge 4s": 22, "O 2p": 11, "Ba 5d": 2, "Ge 4p": 2, "N 2p": 1, "the rest": 62}, "shares_of_the_highest_filled_state_percent": {"N 2p": 60, "O 2p": 36, "Ba 5d": 1, "Ge 4p": 1, "the rest": 2}, "shares_of_the_lowest_empty_state_percent": {"Ge 4s": 20, "O 2p": 9, "Ba 5d": 2, "Ge 4p": 1, "the rest": 68}}, "ground_state": {"method": "r²SCAN", "program": "our DFT code", "energy_above_hull_meV_per_atom": 1, "magnetic_order": "none"}, "notes_on_the_results": {"notes": ["The highest energy at which Ba 5p holds most of the states is −10.11 eV, and the next band begins 1.60 eV above that.", "The rest of the states lies in shells that aren't named, such as most elements' outer s, or in no orbital, as between the atoms. At the conduction-band bottom it is so large that the named shells are a poor description. Most metals' empty p shells aren't projected on, so their neighbours' counts and shares take in part of that weight."]}, "run_times": {"this_property": ["Our DFT code, r²SCAN single point with density of states, 2 runs (22 atoms, 4×4×4 k-mesh, 648-point k-mesh for the density of states): 68 to 78 s each on 16 vCPUs (AMD EPYC).", "Of these, the runs added for the analysis of the shells (methods run: r²SCAN) used 21 vCPU-minutes.", "Of these, the runs added for the analysis of the band edges (methods run: r²SCAN) used 18 vCPU-minutes.", "A calculation may also rest on runs that weren't added for it."]}}